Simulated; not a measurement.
{"property": "how strain changes a point defect's energies", "host": "4H-SiC", "formula": "SiC", "defect": "Al on a site of Si paired with P on a site of Si", "symbol": "Al_Si–P_Si", "method": "Plane-wave PAW DFT, in a supercell of 160 sites with one k-point away from Γ, Gaussian smearing of 0.01 eV and no symmetry, at 0 K and without vibrations, dispersion or spin–orbit coupling. Each charge starts from its own lowest site, structure and spin, which a search of many sites, rebonded shapes and random moves had found in r²SCAN and HSE06, without strain and with an older build. HSE06 relaxed the atoms to 0.005 eV/Å without strain, and to 0.01 at each strain of the series. DD-r²SCAN and r²SCAN each moved the atoms again, without strain. Each method has its own lattice and elastic constants, and its cutoff's middle is 390 eV in HSE06, 450 eV in DD-r²SCAN and 450 eV in r²SCAN. DD-r²SCAN is a dielectric-dependent global hybrid on r²SCAN, whose 15.1% of exact exchange is the inverse of r²SCAN's optical permittivity. G₀W₀ gives only the slope of the host's gap, on r²SCAN's orbitals and lattice and among 6×6×2 k-points. Each relaxed cell was searched for lower electronic states. A strained one starts from the unstrained structure and magnetic order, so another form may come lower under strain. Dipoles come from the stress less the perfect supercell's, averaged over the defect's own symmetry.", "known_error": "Against measurements, and as a share of their mean size, HSE06 missed the volumes of 12 dopants in Si, Ge, GaAs and diamond by 20% on average, the pressure shifts of 16 levels in Si, Ge, GaAs and InP by 19%, and the traceless dipoles of 6 defects in Si and diamond by 26%, with every clear sign right. Most of those levels' shifts are largely the band's own. No other host was checked, and so no oxide or nitride.", "definitions": "Strain and stress are positive in tension. The conventional cell's a lies along x and its b in the plane of x and y, and tensors are listed as xx, yy, zz, yz, xz and xy. The elastic dipole is minus the formation energy's slope in the strain, with the atoms' chemical potentials fixed. The relaxation volume is that energy's slope in the pressure, where 1 Å³ is 6.24 meV/GPa. It's the crystal's change of volume at a fixed number of sites. An atom's listed neighbours are only its nearest, and may leave out bonds that are over about a tenth longer. Under biaxial strain the crystal is a film on the named plane with a free face, and under uniaxial stress a bar along the named direction with free sides, both by linear elasticity. Slopes are for the printed orientation under each equivalent plane or direction. The series takes at each sign the one that lowers the energy most, as if the defect could turn. The values hold only for the printed form and its copies under the host's symmetry. Any form on an unlike site or along an unlike bond (basal instead of along c, or the reverse) wasn't strained, though it can lie close in energy and have slopes of the other sign.", "notes": [], "host_crystal": {"space_group": "P6_3mc", "a_b_c_Å": {"HSE06": [3.073, 3.073, 10.056], "DD-r²SCAN": [3.069, 3.069, 10.048], "r²SCAN": [3.078, 3.078, 10.077]}, "volume_per_atom_Å3": {"HSE06": 10.28, "DD-r²SCAN": 10.25, "r²SCAN": 10.33}, "bulk_modulus_GPa": {"HSE06": 233, "DD-r²SCAN": 235, "r²SCAN": 227}, "elastic_constants_in_HSE06_GPa": {"C11": 528, "C12": 115, "C13": 58, "C33": 577, "C44": 171, "C66": 207}, "band_gap_eV": {"HSE06": 3.15, "DD-r²SCAN": 3.51, "r²SCAN": 2.61}, "gap_under_pressure_meV_per_GPa": {"HSE06": 2.4, "DD-r²SCAN": 3.0, "r²SCAN": 2.2, "G₀W₀": 4.4}}, "states": [{"charge": 0, "net_spin_μB": 0, "structure_in_HSE06": {"point_group_within_0.1_Å": "1", "in_words": "One Al has 4 C at 1.96 to 2.01 Å, and lies on a site of Si, which in the perfect crystal has 4 neighbours at a mean 1.88 Å. One P has 4 C at 1.77 to 1.82 Å, and lies on a site of Si, which in the perfect crystal has 4 neighbours at a mean 1.88 Å.", "nearest_atoms_Å": ["Al 0.76 1.34 0.00", "P -0.76 -1.34 0.00", "C 0.70 -0.56 -0.62", "C -0.78 -3.06 -0.59", "C -2.25 -0.48 -0.60", "C -0.77 -1.33 1.82", "C 2.38 2.25 -0.65", "C -0.85 2.26 -0.65", "C 0.77 1.33 1.98"]}, "Bader_charges_and_volumes_in_HSE06": "Al +2.38 e and 4.1 Å³; P +2.61 e and 6.1 Å³; the perfect host's C -2.86 e and 16.3 Å³; the perfect host's Si +2.86 e and 4.3 Å³", "elastic_dipole_eV": {"HSE06": [1.2, 1.9, 0.5, -0.1, 0.2, 0.5], "DD-r²SCAN": [1.3, 1.9, 0.6, -0.1, 0.2, 0.5], "r²SCAN": [1.3, 2.0, 0.6, -0.1, 0.2, 0.5]}, "relaxation_volume_Å3": {"HSE06": 0.8, "DD-r²SCAN": 0.9, "r²SCAN": 0.9}, "slopes_of_the_formation_energy": {"meV_per_%_of_biaxial_strain": {"(0 0 1)": {"HSE06": -30, "DD-r²SCAN": -32, "r²SCAN": -32}}, "meV_per_%_of_strain_under_uniaxial_stress": {"[1 0 0], [0 1 0]": {"HSE06": -8, "DD-r²SCAN": -9, "r²SCAN": -9}, "[1 1 0]": {"HSE06": -19, "DD-r²SCAN": -20, "r²SCAN": -20}}}}], "agreement_of_the_methods": "Each of the defect's volumes and slopes has 3 methods. Of the 4 that aren't close to zero, they agree on every sign, and their range is a median 7% of the largest size. With r²SCAN in a supercell of 320 sites with its own shape and k-point, the relaxation volume of the charge 0 is 0.9 Å³ against 0.9, which differs by 0% of the host's volume per atom. Its dipole's components change by up to 0.0 eV and its principal values by 0.0, of at most 2.2.", "series_in_HSE06": {"hydrostatic_pressure": {"volume_change_%": [-1.5, 0.0, 1.5], "pressure_GPa": [3.6, 0.0, -3.38], "band_gap_eV": [3.154, 3.146, 3.137], "charge_0": {"change_in_formation_energy_meV": [18, 0, -18], "mean_distance_from_Al_to_its_4_nearest_C_Å": [1.967, 1.978, 1.988], "mean_distance_from_P_to_its_4_nearest_C_Å": [1.799, 1.808, 1.817]}}, "biaxial_strain_on_(0 0 1)": {"strain_%": [-2.0, -1.0, 0.0, 1.0, 2.0], "stress_GPa": [-13.71, -6.58, 0.0, 6.06, 11.62], "volume_change_per_unit_strain": 1.8, "band_gap_eV": [2.986, 3.073, 3.146, 3.145, 3.042], "charge_0": {"change_in_formation_energy_meV": [55, 29, 0, -32, -66], "mean_distance_from_Al_to_its_4_nearest_C_Å": [1.951, 1.964, 1.978, 1.991, 2.005], "mean_distance_from_P_to_its_4_nearest_C_Å": [1.788, 1.798, 1.808, 1.818, 1.828]}}, "uniaxial_stress_along_[1 0 0]_unless_another_is_named": {"strain_%": [-1.0, 0.0, 1.0], "stress_GPa": [-5.12, 0.0, 4.87], "volume_change_per_unit_strain": 0.71, "band_gap_eV": [3.04, 3.146, 3.068], "charge_0": {"direction": ["[1 0 0]", null, "[1 1 0]"], "change_in_formation_energy_meV": [7, 0, -20], "mean_distance_from_Al_to_its_4_nearest_C_Å": [1.973, 1.978, 1.984], "mean_distance_from_P_to_its_4_nearest_C_Å": [1.804, 1.808, 1.811]}}}, "run_times": ["HSE06 relaxation and search for lower states of the perfect supercell, in the DFT code (160 atoms): 23 s on one H100.", "HSE06 relaxation and search for lower states, in the DFT code (160 atoms): 21 s on one H100.", "HSE06 relaxations and searches for lower states under strain of the perfect supercell, in the DFT code, 4 runs (160 atoms): 32 to 58 s each on one H200.", "HSE06 relaxations and searches for lower states under strain, in the DFT code (160 atoms): 112 s on one H100.", "DD-r²SCAN relaxation and search for lower states of the perfect supercell, in the DFT code (160 atoms): 25 s on one H200.", "DD-r²SCAN relaxation and search for lower states, in the DFT code (160 atoms): 25 s on one H100.", "r²SCAN relaxation and search for lower states of the perfect supercell, in the DFT code (160 atoms): 68 s on 8 vCPUs (AMD EPYC).", "r²SCAN relaxation and search for lower states, in the DFT code (160 atoms): 68 s on 8 vCPUs (AMD EPYC 9755).", "r²SCAN relaxation and search for lower states of the perfect supercell, in the DFT code (320 atoms): 109 s on 16 vCPUs (AMD EPYC).", "r²SCAN relaxation and search for lower states, in the DFT code (320 atoms): 271 s on 16 vCPUs (AMD EPYC 9755)."]}